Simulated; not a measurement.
{"series": "Ordered monolayers: R = 11-aminoundecyl; bare Cu(111); 3.64 molecules per nm²", "what_changes": "the head", "about": "These values are gathered from the members' own records, and the series may have further members that aren't given here. A pair of members is compared in the methods that have both. The methods disagree on it if two put it in opposite orders, each by more than any stated margin, and it's otherwise too close to tell if one is within that margin. Signs are counted likewise. A percentage is null where the mean size is within the margin. Agreement between methods doesn't show that they're right.", "quantities": [{"quantity": "the energy of the equation, per molecule, in eV", "methods_and_checks": ["Plane-wave PAW DFT in VASP 6.6.1, at 0 K with no vibrations. rev-vdW-DF2 relaxed the structures, and r²SCAN+rVV10, optB88-vdW and BEEF-vdW are single points on those. These calculations missed our marks against measured monolayers, as their changes of work function are off by 69 to 87%, mostly too negative, and their energies are unchecked. A second, harder search of 55 random layers found a packing over 0.1 eV lower for 3 of them, by up to 0.3 eV (16%). It moved their changes of work function, which depend strongly on the packing, by about 0.14 eV (12%) on average, and by up to 1.6 eV."], "members": [{"member": "R–COOH → RCOO* + ½ H₂", "rev-vdW-DF2": -1.54, "r²SCAN+rVV10": -1.77, "optB88-vdW": -2.01, "BEEF-vdW": -1.23}, {"member": "R–PO(OH)₂ → RPO₃H* + ½ H₂", "rev-vdW-DF2": -2.23, "r²SCAN+rVV10": -2.6, "optB88-vdW": -2.75, "BEEF-vdW": -1.48}, {"member": "R–SH → RS* + ½ H₂", "rev-vdW-DF2": -2.09, "r²SCAN+rVV10": -2.39, "optB88-vdW": -2.46, "BEEF-vdW": -1.35}], "agreement": {"margin": 0.1, "all methods": {"on_each_member's_sign": {"agree": 3, "disagree": 0}, "on_each_pair's_order": {"agree": 3, "disagree": 0}}, "r²SCAN+rVV10 against rev-vdW-DF2": {"on_each_member's_sign": {"agree": 3, "disagree": 0}, "on_each_pair's_order": {"agree": 3, "disagree": 0}, "mean_difference": -0.3, "mean_absolute_difference_as_percent_of_the_mean_size": 15.4, "mean_absolute_difference_in_changes_between_members_as_percent_of_their_mean_size": 20.3}, "optB88-vdW against rev-vdW-DF2": {"on_each_member's_sign": {"agree": 3, "disagree": 0}, "on_each_pair's_order": {"agree": 3, "disagree": 0}, "mean_difference": -0.453, "mean_absolute_difference_as_percent_of_the_mean_size": 23.2, "mean_absolute_difference_in_changes_between_members_as_percent_of_their_mean_size": 21.7}, "BEEF-vdW against rev-vdW-DF2": {"on_each_member's_sign": {"agree": 3, "disagree": 0}, "on_each_pair's_order": {"agree": 3, "disagree": 0}, "mean_difference": 0.6, "mean_absolute_difference_as_percent_of_the_mean_size": 30.7, "mean_absolute_difference_in_changes_between_members_as_percent_of_their_mean_size": 63.8}}}, {"quantity": "the change of work function, in eV"}]}